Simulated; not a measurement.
{"property": "binding of a point defect to a dislocation", "host": "Au", "host_structure": "fcc", "dislocation": "1/2⟨110⟩ 60° dislocation", "burgers_vector": "1/2⟨110⟩, 2.89 Å long", "line": "⟨110⟩", "glide_plane": "{111}", "defect": "Mn in place of Au", "series": ["Substitutes for Au, and its vacancy, at the 1/2⟨110⟩ 60° dislocation in Au, by defect", "Mn in place of Au at the dislocations of Au, by dislocation", "Substitutional Mn at the 1/2⟨110⟩ 60° dislocation in fcc elements, by host"], "definition": "The defect's energy in the perfect crystal less that at its best place found at the core, each over the same cell without it, so that a positive value means attraction. The defect is defined by the atoms added and removed, and may take any shape.", "cell": "A periodic cell of 630 atoms, 8.7 Å long along the line, has two straight dislocations of opposite sign. Each lies 22 Å from the nearest other, and the cell was strained to cancel its mean normal stresses across the line, which leaves shear stresses of up to 0.6 GPa. Like dislocations repeat every 44 Å on a glide plane, which makes a split or spread core narrower than a lone one. One dislocation takes the defect.", "method": "Plane-wave PAW DFT in our DFT code, at 0 K, with no vibrations or spin–orbit coupling. Every run has a cutoff of 330 eV (the middle of its fade, and below the program's default for many elements), with our DFT code's larger frozen core for Au, and Gaussian smearing of 0.25 eV. PBEsol relaxed the structures, at its own lattice. The values in r²SCAN and RPBE are single points on those, scaled to each one's own volume. Each supercell's energy follows our DFT code's search for lower electronic states, magnetic ones included. The reference is a perfect supercell of 243 atoms with the same length along the line. Forces are under 0.02 eV/Å, with the atoms over 12 Å across the line from the defect held, on a 1×1×2 k-mesh that is shifted by a quarter step. Half-shifted meshes of 1×2×7 and 3×3×7 in the two cells, run from the same moments with no new search, change PBEsol's binding by -0.03 eV, which is added to each method's value. They also decide between places within 0.08 eV.", "search": "At the core the learned potential PET-OMat made 41 relaxations, from unlike sites and from random leaps. DFT relaxed 6 structures: the lowest of those and some sites picked for their strain or bonding. The perfect crystal was searched likewise, with 1 in DFT.", "known_errors": "This kind of calculation narrowly missed its check against measurements. r²SCAN gave 9 of 13 bindings within a factor of 1.5 (median error 18%), while H in Al, N in Fe, O in Ta and Ag in Al were 36 to 70% too weak. Differences between like cases had 13 of 16 signs right, but a median error of 53%, where 50% was allowed. That covers only the hosts Al, Fe, Ni, Cu, Ag, Ta and W. In a test with embedded-atom potentials, this cell bound a vacancy 15% more strongly in Al and 26% more strongly in Cu than a cell over twice as wide. In 5 DFT repeats, a line at least half as long again changed the binding by 0.015 eV (3%) on average. In 11 random cases, a search twice as wide and from another seed changed none by over 0.03 eV (3%). On nine bindings in Al, Cu, Mo and W, eight of them in smaller cells, r²SCAN in VASP differed by 0.012 eV (2%) on average, and by at most 0.035 eV (9%). On 27 in Al, Nb and Ta it differed by 0.029 eV (4%) on average, and most for Fe, whose moments differed too: by 0.12 eV (14%) in Ta, and by 0.23 eV in Nb, where our DFT code found no binding. In 58 tests of r²SCAN, PBEsol and RPBE on small cells, these settings gave forces within 0.5% of those at 600 eV with the default cores.", "doubts": ["Some of these results are doubtful; see the notes after them."], "binding_energy_eV": {"PBEsol": 0.02, "r²SCAN": 0.0, "RPBE": 0.0}, "agreement": "At least one is within 0.03 eV of zero, so the sign is unsure. They span 0.02 eV, or 300% of their mean size.", "by_place": {"about": "PBEsol's binding at each unlike place that it relaxed, on the relaxations' mesh, plus the finer meshes' change of the best place's binding. So the other rows can be 0.1 eV off.", "columns": ["x from the core's middle (Å)", "y", "the clean site's volume (% over the crystal's)", "nearest atoms", "binding (eV)"], "rows": [[-1.9, -5.1, -0.7, "12 Au at 2.77–2.90 Å", 0.02], [-8.2, -0.2, -0.9, "12 Au at 2.72–3.26 Å", 0.0], [-5.8, -0.3, -1.2, "11 Au at 2.71–2.90 Å", 0.0], [-15.5, 0.1, -0.1, "12 Au at 2.80–2.91 Å", 0.0, "between the dislocations"], [-3.4, -0.3, -1.3, "11 Au at 2.71–2.90 Å", 0.0], [-3.2, 2.1, 4.7, "12 Au at 2.76–3.20 Å", -0.08]]}, "structures_in_PBEsol": {"about": "Of the main states. Atoms are given in Å from the guest, with z along the line, and at the core y normal to {111}. The crystal's nearest neighbours are 2.89 Å apart. A Löwdin charge depends on its basis, and suits only a comparison of the two places.", "clean_core": {"atoms_unlike_the_crystal's_by_common_neighbour_analysis_in_2.89_ang_of_line": {"hcp": 7, "other": 5}}, "at_the_core": {"ang_from_the_core's_middle": 5.5, "side": "the extra half-plane's (compressed)", "clean_site's_Voronoi_volume_percent_over_the_crystal's": -0.7, "nearest_atoms": "12 Au at 2.77–2.90 Å", "ang_off_its_site": 0.01, "host_atoms_that_moved_over_0.3_bonds": 0, "Lowdin_charge_e": 0.51, "moment_added_to_the_cell_muB": 4.2, "guest's_Hirshfeld_moment_muB": 3.97, "atoms": ["Mn 0.00 0.00 0.00", "Au 2.40 0.02 1.39", "Au -2.41 0.00 -1.40", "Au -2.41 -0.01 1.45", "Au 2.40 0.03 -1.46", "Au -0.78 2.35 -1.36", "Au 0.77 -2.36 1.38", "Au 0.00 -0.01 2.86", "Au 0.00 0.00 -2.86", "Au -1.65 -2.36 -0.03", "Au 0.77 -2.35 -1.48", "Au 1.63 2.39 0.04", "Au -0.78 2.36 1.50", "Au 3.23 -2.37 -0.09", "Au -3.22 2.41 0.11", "Au -1.67 -2.40 2.86", "Au 1.64 2.43 -2.86", "Au -1.67 -2.40 -2.92", "Au 1.64 2.42 2.93"]}, "in_the_perfect_crystal": {"nearest_atoms": "12 Au at 2.85 Å", "ang_off_its_site": 0.04, "host_atoms_that_moved_over_0.3_bonds": 0, "Lowdin_charge_e": 0.52, "moment_added_to_the_cell_muB": 4.2, "guest's_Hirshfeld_moment_muB": 3.98, "atoms": ["Mn 0.00 0.00 0.00", "Au -1.64 -2.32 0.00", "Au -2.46 0.00 1.43", "Au 1.64 2.32 0.00", "Au -0.82 2.32 1.43", "Au 2.46 0.00 -1.43", "Au 0.82 -2.32 -1.43", "Au 0.82 -2.33 1.43", "Au 2.47 0.00 1.43", "Au -2.47 0.00 -1.43", "Au -0.82 2.33 -1.43", "Au 0.00 0.00 -2.85", "Au 0.00 0.00 2.85", "Au 1.67 2.36 2.89", "Au 3.34 -2.36 0.00", "Au -3.34 2.36 -0.01", "Au -1.67 -2.36 2.89", "Au -1.67 -2.36 -2.89", "Au 1.67 2.36 -2.90"]}}, "notes_on_the_results": {"doubts": ["The defect is hardly bound or is repelled, so the value is only that of the best place tried, 5 Å from the core's middle, and would tend to zero farther out."]}, "run_times": ["PBEsol relaxation of the host alone in the dipole's cell, with a search for lower electronic states, in our DFT code (630 atoms): 240 s on one H200.", "a search of a defect's sites and shapes, with the learned potential PET-OMat, 2 runs (243 to 630 atoms): 83 to 111 s each on 16 vCPUs (AMD EPYC).", "PBEsol relaxation of the defect in the dipole's cell, with a search for lower electronic states, in our DFT code, 6 runs (630 atoms): 145 to 157 s each on one H100.", "PBEsol single point of the host alone in the dipole's cell, on a finer mesh, in our DFT code (630 atoms): 45 s on one H100.", "PBEsol single point of the defect in the dipole's cell, on a finer mesh, in our DFT code, 3 runs (630 atoms): 137 to 142 s each on one H100.", "r²SCAN single point of the defect in the dipole's cell, with a search for lower electronic states, in our DFT code (630 atoms): 130 s on one H100.", "r²SCAN single point of the host alone in the dipole's cell, with a search for lower electronic states, in our DFT code (630 atoms): 214 s on one H100.", "RPBE single point of the defect in the dipole's cell, with a search for lower electronic states, in our DFT code (630 atoms): 111 s on one H100.", "RPBE single point of the host alone in the dipole's cell, with a search for lower electronic states, in our DFT code (630 atoms): 135 s on one H100.", "PBEsol relaxation of the host alone in the perfect supercell, with a search for lower electronic states, in our DFT code (243 atoms): 644 s on 16 vCPUs (AMD EPYC).", "PBEsol relaxation of the defect in the perfect supercell, with a search for lower electronic states, in our DFT code (243 atoms): 33 s on one H100.", "PBEsol single point of the host alone in the perfect supercell, on a finer mesh, in our DFT code (243 atoms): 26 s on one H100.", "PBEsol single point of the defect in the perfect supercell, on a finer mesh, in our DFT code (243 atoms): 58 s on one H100.", "r²SCAN single point of the defect in the perfect supercell, with a search for lower electronic states, in our DFT code (243 atoms): 25 s on one H100.", "r²SCAN single point of the host alone in the perfect supercell, with a search for lower electronic states, in our DFT code (243 atoms): 846 s on 16 vCPUs (AMD EPYC).", "RPBE single point of the defect in the perfect supercell, with a search for lower electronic states, in our DFT code (243 atoms): 26 s on one H100.", "RPBE single point of the host alone in the perfect supercell, with a search for lower electronic states, in our DFT code (243 atoms): 603 s on 16 vCPUs (AMD EPYC)."]}